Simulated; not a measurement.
{"property": "local vibrational modes of a defect", "host": "Hf₀.₅Zr₀.₅O₂ in hafnia's polar orthorhombic form, with Hf and Zr in alternate (001) planes", "formula": "HfZrO4", "defect": "N on a site of O paired with Sr on a site of Hf", "symbol": "N_O–Sr_Hf", "charge": "+1", "space_group_of_the_host": "Pc", "series": ["Local modes of N on a site of O paired with another defect, in Hf₀.₅Zr₀.₅O₂ in hafnia's polar orthorhombic form, with Hf and Zr in alternate (001) planes", "Local modes of N_O–Sr_Hf in Hf₀.₅Zr₀.₅O₂ in hafnia's polar orthorhombic form, with Hf and Zr in alternate (001) planes, by charge", "Local modes of N_O–Sr_Hf(+1) across hosts"], "method": "Every value is calculated by DFT, and not measured, in the plane-wave PAW program VASP 6.6.1, and is in the meta-GGA r²SCAN unless it's under another method's name. The cell has 96 sites, on the lattice of r²SCAN in our DFT code, with one mean-value k-point, a cutoff of 500 eV and the PAW files Hf_sv_GW, N_GW_new, O_GW_new, Sr_sv_GW and Zr_sv_GW. Its charge has a uniform background, and its forces no correction for that. Each run began with a rough one in PBEsol, from neutral atoms, whose mismatch in charge can set off a BRMIX warning there. The form and spin that it starts from were the lowest at this charge in HSE06, in a search of many sites, shapes and spins in our DFT code, on an earlier build, in which this charge is stable for some Fermi levels. That leaves out states whose carrier spreads into the host's bands. Such a search misses a lower form in about 4% of cases. r²SCAN relaxed that start, and moved the light atom (N#1) by ±0.02 Å along three axes. The other force constants began as the perfect supercell's in r²SCAN, with guessed springs for new bonds. Those that a local mode needs were then calculated, by further moves along it, until at least 95% of it lay along calculated moves. That analysis is by our own code. To compare methods, the screened hybrid HSE06 and the GGAs PBEsol and RPBE were each set to relax the defect in that cell, and to move it there along the highest of those modes, up to three (only the highest of a degenerate set), allowing for a small change in their shape. All keep that one lattice. Each method's own would change its values. There is no dispersion term, spin–orbit coupling, temperature or zero-point expansion of the lattice.", "lab_check": "For modes of heavier atoms, r²SCAN passed a check against 45 measured lines in semiconductors, with none in an oxide. It found no mode for one. Its harmonic values of the rest were 2.0% off on average and 9% at worst, and its changes between defects in one host were 8% off, with the right sign in 269 of the 270 that were over 3%. HSE06 was about 2% off, and PBEsol and RPBE 3 to 4% too low. Over both H and heavier atoms, 45 isotope shifts were 4.6% off. Most of the measured lines were read in abstracts, reviews and tables, and no mode in a gap of the host's bands was among them.", "known_error": "In 95 defects in oxides, nitrides and other crystals with wide gaps, a cell of about twice this size changed local modes by 0.5% on average and 2.6% at most, but for one that relaxed otherwise. A 2×2×2 k-mesh changed those of about 120 defects by 0.2% on average and 3% at most. Harder PAW files at 950 eV changed 115 defects' modes by 0.5% on average and 7% at most. Moving every atom changed three defects' by at most 0.2%. A mode near a band's edge can count as local in one cell and not in another, and one can be missed if it's weakly localised, above all in a gap, or if it lies mostly on a displaced neighbour. Under 1,000 cm⁻¹ HSE06's values, which come from its forces, are now and then rough. ", "definitions": "A local mode here lies outside the perfect crystal's phonon bands (over 1% above their top, or in a gap and 2.5% clear of them), and has at least 30% of its kinetic energy on the light atoms and their neighbours. The defect's other atoms may have modes of their own, which are given apart, and only where they were calculated and lie over 2% above the bands. The point group is that of the atoms within about 3 Å of the defect, to 0.05 Å. Modes that it makes degenerate are given as one, at their mean, since the cell's shape and its k-points can split them, and can lower the point group too. Wavenumbers are harmonic unless they're called anharmonic, and are for each element's commonest isotope. Whether a mode shows in infrared absorption or Raman scattering isn't calculated. A light atom's force constants and own wavenumbers are with every other atom held, along its three principal axes, and aren't lines of a spectrum. Its quartiles are those of the wavenumbers among which its kinetic energy along that axis is shared once all atoms move. Inside the host's bands these are rough, since they rest mostly on the perfect crystal's force constants, and are no sharp lines. A small v is a vacancy.", "structure_in_r²SCAN": {"shape": "One N lies between the sites, with 2 O at 1.47 Å, 1 Zr at 2.20 Å, 1 Sr at 2.41 Å and 1 Hf at 2.54 Å. One Sr lies on a 7-fold site of Hf, with 7 O at 2.27 to 2.79 Å and 1 N at 2.41 Å. A 3-fold site of O is empty, 1.52 Å from the N and 1.87 Å from the Sr. Those two atoms are 2.41 Å apart.", "point_group": "C1", "atoms_Å": {"N#1": "0.000 0.000 0.000", "O#2": "0.486 1.338 -0.346", "O#3": "1.179 -0.868 -0.090", "Zr#4": "-0.857 0.485 -1.971", "Sr#5": "-0.734 -2.114 0.886", "Hf#6": "2.272 0.565 0.987"}, "largest_force_left_eV/Å": 0.005}, "electrons_in_r²SCAN": {"net_spin_μB": 0, "least_gap_within_one_spin_at_the_k_point_eV": 3.78, "energies_of_other_net_spins_above_it_unrelaxed_eV": {"2 μB": 3.56}}, "top_of_the_host's_phonon_bands_in_r²SCAN": "784 cm⁻¹, from the force constants of a perfect cell of 144 sites. Those lack the long-range field of the longest longitudinal optical waves, which may lie higher, or in a gap. Without that field a gap among the optical bands can also close, and a mode in it then isn't listed.", "local_modes": [{"r²SCAN_wavenumber_cm⁻¹": 915, "degeneracy": 1, "lies": "17% above the host's phonon bands", "shares_of_its_kinetic_energy": {"N#1": 0.57, "O#2": 0.29, "O#3": 0.13}, "moves_for_a_longest_of_1": {"N#1": "-0.83 -0.51 0.24", "O#2": "0.35 0.53 -0.18", "O#3": "0.42 -0.12 -0.08"}, "changes_of_bonds_with_those_moves": {"N#1–O#2": 1.44, "N#1–O#3": 0.79, "N#1–Sr#5": -0.81, "N#1–Hf#6": 0.77}, "isotopes_in_r²SCAN": [{"change": "¹⁵N in place of ¹⁴N at N#1", "wavenumber_cm⁻¹": 898, "shift_cm⁻¹": -17.5}, {"change": "¹⁸O in place of ¹⁶O at O#2", "wavenumber_cm⁻¹": 901, "shift_cm⁻¹": -14.2}], "by_method_cm⁻¹": {"r²SCAN": 915, "HSE06": 972, "PBEsol": 900, "RPBE": 890}, "methods'_range_as_%_of_their_mean": 8.9}], "light_atoms_in_r²SCAN": [{"atom": "N#1", "neighbours_Å": {"O#2": 1.465, "O#3": 1.467, "Zr#4": 2.203, "Sr#5": 2.407, "Hf#6": 2.54}, "principal_axes": [{"axis": "-0.70 -0.65 0.28", "force_constant_eV/Å²": 28.2, "own_wavenumber_cm⁻¹": 740, "quartiles_cm⁻¹": [370, 920, 920]}, {"axis": "-0.71 0.64 -0.29", "force_constant_eV/Å²": 20.6, "own_wavenumber_cm⁻¹": 632, "quartiles_cm⁻¹": [300, 740, 790]}, {"axis": "-0.01 0.40 0.92", "force_constant_eV/Å²": 10.7, "own_wavenumber_cm⁻¹": 455, "quartiles_cm⁻¹": [380, 470, 500]}]}], "bonds_by_method_Å": {"mean from N#1 to O#2 and O#3": {"r²SCAN": 1.466, "HSE06": 1.442, "PBEsol": 1.458, "RPBE": 1.475}}, "host_crystal": {"primitive_cell_Å": ["0.0000 5.0511 0.0000", "-0.0077 0.0000 5.0781", "5.2654 0.0000 -0.0080"], "supercell_matrices": {"96 sites": [[0, 0, 2], [1, 2, 0], [-2, 0, 1]]}}, "run_times": ["r²SCAN relaxation, force constants and local modes, in VASP, in the small cell (96 atoms): 6,327 s on 16 vCPUs (AMD EPYC).", "HSE06 relaxation and displacements, in VASP, in the small cell (96 atoms): 6,959 s on 32 vCPUs (Intel Xeon).", "PBEsol relaxation and displacements, in VASP, in the small cell (96 atoms): 1,000 s on 16 vCPUs (Intel Xeon).", "RPBE relaxation and displacements, in VASP, in the small cell (96 atoms): 1,369 s on 16 vCPUs (AMD EPYC).", "r²SCAN single point at another spin, in VASP, in the small cell (96 atoms): 473 s on 16 vCPUs (AMD EPYC)."]}